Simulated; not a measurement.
{"property": "segregation of a dopant, solute or vacancy to a planar fault", "host": "Ir", "host_structure": "fcc", "fault": "top of the slip by 1/6[1 1 -2] on (1 1 1)", "guest": "Mo on a site of Ir", "series": ["Guests on sites of Ir at the top of the slip by 1/6[1 1 -2] on (1 1 1) in fcc Ir"], "definition": "A segregation energy is that of the cell with the guest at a site, less that with it at the reference, 10.0 Å from the fault's middle. A negative one means that the fault binds the guest. The crystal has slipped by 0.58 of the vector, where its energy is highest, so a negative one lowers the barrier to slip.", "method": "r²SCAN, with plane waves and PAW, in a fixed periodic cell of 120 sites, in which the faults lie 22 Å apart and the guest 9.4 Å from its images. The learned potential PET-MAD, which knows no charge, relaxed 15 starts, with the guest or its neighbours pushed off each site. r²SCAN relaxed every atom, from each ideal site, keeping each start's symmetry, with each atomic plane's centre held sideways. The plane waves faded out smoothly about a cutoff of 570 eV, with Gaussian smearing of 0.2 eV, and energies are taken to zero width. It was relaxed on 4×4×1 k-points, and its energy is on 7×7×2. The DFT code's search for lower electronic states ran on each final structure, on the coarser mesh, and included magnetic ones. PBEsol and RPBE repeated the main sites as single points on r²SCAN's structures, at 330 and 330 eV. The structures were scaled by 0.996 for PBEsol and 1.011 for RPBE, which brings the pure host to that functional's own volume. There is no spin–orbit coupling, and no vibration or temperature. Neighbours are listed out to 3.32 Å, or to 1.22 times the nearest one's distance if that is more.", "known_errors": "These segregation energies haven't been checked against measurements. Wider or longer cells, or denser k-meshes, moved the energies of ten substitutional solutes in nonmagnetic elemental metals by 0.005 eV (5%) on average, and at most by 0.02. Larger cells weren't tried in compounds. A search with three times the starts and no symmetry changed one of 13 cases drawn at random, none of them an interstitial, by over 0.01 eV. That was Ni in TiN, by 0.06, which can leave its site in several directions. A metal's expansion is an estimate, corrected by the finer mesh's stress and a guessed stiffness, and can differ by 0.05 Å from its relaxed structure's.", "segregation_energy_on_the_site_nearest_the_fault's_middle_eV": {"r2SCAN": 0.044, "PBEsol": 0.053, "RPBE": 0.058}, "agreement": "The methods agree on the sign. They span 0.014, or 27% of their mean size.", "lowest_site_near_the_fault": {"height_ang": -3.37, "segregation_energy_eV": {"r2SCAN": -0.163, "PBEsol": -0.151, "RPBE": -0.144}}, "sites": [{"height_ang": -1.16, "segregation_energy_eV": {"r2SCAN": 0.044, "PBEsol": 0.053, "RPBE": 0.058}, "r2SCAN": {"without_the_guest": {"neighbours_ang": "2 Ir at 2.695, 3 Ir at 2.707, 6 Ir at 2.719, 1 Ir at 3.220", "bader_charge_e": -0.02}, "neighbours_ang": "2 Ir at 2.667, 2 Ir at 2.692, 1 Ir at 2.703, 2 Ir at 2.712, 2 Ir at 2.721, 2 Ir at 2.742, 1 Ir at 3.130", "move_off_the_site_ang": 0.06, "bader_charge_e": 1.21, "segregation_on_the_coarser_mesh_eV": 0.047}}, {"height_ang": -3.37, "segregation_energy_eV": {"r2SCAN": -0.163, "PBEsol": -0.151, "RPBE": -0.144}, "r2SCAN": {"without_the_guest": {"neighbours_ang": "3 Ir at 2.707, 9 Ir at 2.718", "bader_charge_e": 0.02}, "neighbours_ang": "2 Ir at 2.673, 3 Ir at 2.686, 2 Ir at 2.700, 2 Ir at 2.706, 2 Ir at 2.726, 1 Ir at 2.741", "move_off_the_site_ang": 0.04, "bader_charge_e": 1.24, "segregation_on_the_coarser_mesh_eV": -0.158}}, {"height_ang": -5.58, "segregation_energy_eV": {"r2SCAN": 0.02}, "r2SCAN": {"without_the_guest": {"neighbours_ang": "12 Ir at 2.718", "bader_charge_e": 0.0}, "neighbours_ang": "11 Ir at 2.701, 1 Ir at 2.706", "move_off_the_site_ang": 0.0, "bader_charge_e": 1.22, "segregation_on_the_coarser_mesh_eV": 0.026}}, {"height_ang": -7.8, "segregation_energy_eV": {"r2SCAN": 0.007}, "r2SCAN": {"without_the_guest": {"neighbours_ang": "12 Ir at 2.719", "bader_charge_e": 0.0}, "neighbours_ang": "7 Ir at 2.700, 4 Ir at 2.705, 1 Ir at 2.708", "move_off_the_site_ang": 0.0, "bader_charge_e": 1.22, "segregation_on_the_coarser_mesh_eV": 0.015}}, {"height_ang": -10.02, "role": "the reference", "stands_at_eV": 0.0, "r2SCAN": {"without_the_guest": {"neighbours_ang": "12 Ir at 2.719", "bader_charge_e": 0.0}, "neighbours_ang": "7 Ir at 2.701, 5 Ir at 2.704", "move_off_the_site_ang": 0.0, "bader_charge_e": 1.22}}], "change_in_the_fault's_energy_for_each_percent_of_those_sites_mJ_per_m2": {"about": "It's an estimate for dilute guests spread at random, with no segregation. One part sums the energies on the 6 atomic planes of Ir nearest the fault, and is uncertain by about 1.1, from the reference alone. The other is from the fault's own stress, as each per cent changes the lattice by +0.022%, taken as alike along all axes.", "r2SCAN": -5.0, "its_parts": {"from_the_sites": -5.0, "from_the_lattice": 0.0}}, "relaxation_volume_at_the_reference_from_the_cell's_pressure_r2SCAN_ang3": 0.9, "clean_fault_r2SCAN": {"energy_mJ_per_m2": 730, "expansion_along_the_normal_ang": 0.07, "volume_for_each_site_ang3": 14.26}, "perfect_crystal_r2SCAN": {"space_group": "Fm-3m (225)", "unstrained_cell_to_which_the_indices_refer": {"a_ang": 3.845, "b_ang": 3.845, "c_ang": 3.845, "alpha": 90.0, "beta": 90.0, "gamma": 90.0}, "bulk_modulus_at_fixed_shape_and_sites_GPa": 377}, "structures_r2SCAN": {"about": "The atoms are those nearest the guest, in Å from it, with z along the fault's normal.", "cell_ang": [[8.157, -4.709, 0.0], [0.0, 9.419, 0.0], [-0.571, 1.24, 22.269]], "at_a_height_of_-1.16_ang": ["Mo 0.000 0.000 0.000", "Ir 0.834 -1.113 2.275", "Ir -0.548 1.283 2.275", "Ir -1.327 -2.341 -0.072", "Ir -2.692 0.026 -0.073", "Ir -1.319 -0.760 -2.234", "Ir 1.380 -2.332 -0.050", "Ir -1.333 2.364 -0.051", "Ir 1.367 -0.759 -2.225", "Ir 0.025 1.568 -2.225", "Ir 2.740 0.020 -0.060", "Ir 1.385 2.366 -0.059", "Ir -1.893 -1.091 2.240", "Ir 2.160 1.248 2.267", "Ir 0.027 -3.127 -2.261", "Ir -2.698 1.590 -2.261", "Ir 2.743 1.586 -2.256", "Ir -0.550 -3.455 2.269", "Ir -3.269 1.254 2.269", "Ir 3.529 -1.096 2.268", "Ir 0.814 3.607 2.269", "Ir -0.546 -0.312 4.469", "Ir 2.166 -3.455 2.269", "Ir -1.911 3.606 2.269", "Ir -4.047 -2.335 -0.053", "Ir 0.026 -4.692 -0.056", "Ir -4.053 2.371 -0.056", "Ir -2.697 -3.120 -2.262", "Ir 2.744 -3.120 -2.258", "Ir -1.332 0.800 -4.468"], "at_the_reference": ["Mo 0.000 0.000 0.000", "Ir 1.349 2.338 0.001", "Ir 2.699 0.000 0.001", "Ir -1.351 -2.338 0.000", "Ir 1.350 -2.339 0.001", "Ir -2.701 0.000 0.000", "Ir -1.351 2.338 0.000", "Ir 1.350 -0.781 -2.208", "Ir -0.001 -1.562 2.207", "Ir -1.352 0.779 2.208", "Ir -1.352 -0.781 -2.208", "Ir -0.001 1.560 -2.208", "Ir 1.352 0.780 2.209", "Ir 2.720 1.570 -2.219", "Ir 0.000 -3.142 -2.219", "Ir 2.721 -1.571 2.220", "Ir -2.722 1.570 -2.220", "Ir -0.001 3.142 2.220", "Ir -2.722 -1.571 2.220", "Ir 1.357 0.784 -4.436", "Ir -0.001 -1.568 -4.437", "Ir -1.359 0.783 -4.437", "Ir -1.359 -0.784 4.438", "Ir -0.001 1.567 4.439", "Ir 2.720 3.137 2.219", "Ir 4.077 -0.787 -2.219", "Ir 4.077 2.354 0.001", "Ir -1.358 3.924 -2.219", "Ir -0.001 4.708 0.000", "Ir 1.357 -0.784 4.439"]}, "run_times": ["r²SCAN relaxation of the perfect crystal, in the DFT code (1 atoms): 14 s on 8 vCPUs (AMD EPYC).", "r²SCAN single points of the perfect crystal, in the DFT code (10 atoms): 239 s on 8 vCPUs (AMD EPYC).", "r²SCAN relaxations and single points along a slip, in the DFT code, 2 runs (10 atoms): 245 to 1,993 s each on 16 vCPUs (AMD EPYC).", "a search of a guest's sites and forms on the learned potential PET-MAD (120 atoms): 38 s on 16 vCPUs (Intel Xeon).", "r²SCAN runs of the wide cell without a guest, in the DFT code, 2 runs (120 atoms): 503 to 1,418 s each on 16 vCPUs (AMD EPYC, Intel Xeon).", "r²SCAN relaxation and single point of a guest at one site, in the DFT code, 5 runs (120 atoms): 3,216 to 4,712 s each on 32 vCPUs (Intel Xeon).", "PBEsol search for the perfect crystal's volume, in the DFT code (1 atoms): 5 s on 8 vCPUs (AMD EPYC).", "PBEsol single points on r²SCAN's structures, in the DFT code, 3 runs (120 atoms): 1,492 to 2,235 s each on 16 vCPUs (Intel Xeon).", "RPBE search for the perfect crystal's volume, in the DFT code (1 atoms): 4 s on 8 vCPUs (AMD EPYC).", "RPBE single points on r²SCAN's structures, in the DFT code, 3 runs (120 atoms): 1,044 to 1,360 s each on 16 vCPUs (AMD EPYC, Intel Xeon)."]}